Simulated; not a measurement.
{"series": "Adsorption of SiH3(NiPr2) on the bare nonpolar faces of hexagonal semiconductors", "what_changes": "the compound", "about": "These values are gathered from the members' own records, and the series may have further members that aren't given here. A pair of members is compared in the methods that have both. The methods disagree on it if two put it in opposite orders, each by more than any stated margin, and it's otherwise too close to tell if one is within that margin. Signs are counted likewise. A percentage is null where the mean size is within the margin. Agreement between methods doesn't show that they're right.", "quantities": [{"quantity": "adsorption energy, in eV", "methods_and_checks": ["Plane-wave PAW DFT, with one adsorbate in a periodic slab's cell. A learned potential proposed the poses, r²SCAN+rVV10 relaxed the best, and the other functionals took its lowest structure, which they relaxed again on metals and left as it was elsewhere, so another form may be lower in them. Each value is for the lowest structure found in which the adsorbate stays whole, counted from the clean slab and the free adsorbate, and is negative for binding. A member that reacted in every start, or in effect in its lowest structure, is missing. Reactions weren't searched for and no barrier was calculated, so a member with no remark on a lower product may be only metastable too. Members can also differ in their cell, as each one's coverage shows, and unlike surfaces in their slab's thickness and in how fully they're ended."], "members": [{"member": "bare AlN(10-10)", "note": "1.1 per nm²; N bonded to the surface's Al at 2.21 Å; the search also met a lower product of a reaction, at -3.68 eV in r²SCAN+rVV10; its class is unchecked against measurements", "r²SCAN+rVV10": -1.64, "rev-vdW-DF2": -1.43, "RPBE-D3": -1.46, "HSE06-D3": -1.91, "ωB97M-V": -1.8}, {"member": "bare GaN(10-10)", "note": "1.0 per nm²; N bonded to the surface's Ga at 2.29 Å; the search also met a lower product of a reaction, at -3.29 eV in r²SCAN+rVV10; its class is unchecked against measurements", "r²SCAN+rVV10": -1.38, "rev-vdW-DF2": -1.12, "RPBE-D3": -1.08, "HSE06-D3": -1.51, "ωB97M-V": -1.5}, {"member": "bare wurtzite ZnO(10-10)", "note": "0.7 per nm²; N bonded to the surface's Zn at 2.20 Å; the search also met a lower product of a reaction, at -2.58 eV in r²SCAN+rVV10; its class is unchecked against measurements", "r²SCAN+rVV10": -1.49, "rev-vdW-DF2": -1.18, "RPBE-D3": -1.47, "HSE06-D3": -1.45, "ωB97M-V": -1.48}], "agreement": {"margin": 0.05, "all methods": {"on_each_member's_sign": {"agree": 3, "disagree": 0}, "on_each_pair's_order": {"agree": 1, "disagree": 1, "too_close_to_tell": 1}}, "rev-vdW-DF2 against r²SCAN+rVV10": {"on_each_member's_sign": {"agree": 3, "disagree": 0}, "on_each_pair's_order": {"agree": 3, "disagree": 0}, "mean_difference": 0.26, "mean_absolute_difference_as_percent_of_the_mean_size": 17.3, "mean_absolute_difference_in_changes_between_members_as_percent_of_their_mean_size": 38.5}, "RPBE-D3 against r²SCAN+rVV10": {"on_each_member's_sign": {"agree": 3, "disagree": 0}, "on_each_pair's_order": {"agree": 2, "disagree": 0, "too_close_to_tell": 1}, "mean_difference": 0.167, "mean_absolute_difference_as_percent_of_the_mean_size": 11.1, "mean_absolute_difference_in_changes_between_members_as_percent_of_their_mean_size": 107.7}, "HSE06-D3 against r²SCAN+rVV10": {"on_each_member's_sign": {"agree": 3, "disagree": 0}, "on_each_pair's_order": {"agree": 2, "disagree": 1}, "mean_difference": -0.12, "mean_absolute_difference_as_percent_of_the_mean_size": 9.8, "mean_absolute_difference_in_changes_between_members_as_percent_of_their_mean_size": 119.2}, "ωB97M-V against r²SCAN+rVV10": {"on_each_member's_sign": {"agree": 3, "disagree": 0}, "on_each_pair's_order": {"agree": 2, "disagree": 0, "too_close_to_tell": 1}, "mean_difference": -0.09, "mean_absolute_difference_as_percent_of_the_mean_size": 6.4, "mean_absolute_difference_in_changes_between_members_as_percent_of_their_mean_size": 65.4}}}]}